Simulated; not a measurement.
{"material": "P-4m2 InGaSb₂(100) [zincblende (110)] on Pmn2₁ AgCu₂PS₄(010)", "family": "junctions of semiconductors and insulators", "design": {"substrate": "AgCu2PS4", "film": "InGaSb2", "fit": 1}, "method": "One abrupt interface between two stoichiometric slabs in vacuum, at 0 K, with the film strained to the substrate. Indices are on the axes of each space group's standard setting. Each crystal was relaxed beforehand in r²SCAN+rVV10 in VASP. The learned potential PET-MAD ranked its faces and endings, and with D3 chose the arrangement, and but for magnetic metals and some other magnets set the film's thinning and inner displacements and each slab's far face, which DFT holds as they are. r²SCAN+rVV10 in our DFT code (PAW, 480 eV, dipole correction) relaxed up to 6 Å on each side of the interface, and the same atoms of each slab alone, for up to three pairs of endings. The values are those of the pair with the highest work of separation less the cost of its two cuts, which is the potential's less what the bare slabs gain in DFT. Band edges are those of the unstrained bulk crystals in HSE06, plus any spin–orbit shift from r²SCAN in VASP, lined up by the atoms' potentials in each slab's middle, and followed to the interface along any field there.", "check_against_measurements": {"summary": "The valence offsets were compared with published measurements on 103 pairs, whatever face was measured, and the conduction offsets on 40, many of them derived from measured gaps. They were 0.91 and 0.93 eV off (root mean square). Half of the valence offsets were within 0.38 eV, but 19 missed by over 1 eV, and the worst by 3.9 eV. Sorted afterwards, those with a face that is said to be made neutral by a partly filled plane, or with a warning of a field, did no better than predicting no change, and those with a gap of over 6 eV were about 1.2 eV off. The work and the dipole are unchecked. About a fifth of the library was added after this comparison: most of its magnets, ordered alloys and semimetals, every crystal of over 24 atoms, and those with Pr, Nd or a noble gas.", "properties": {"valence offset": {"bar": "missed, with a mean error in a change of 0.92 eV, against a bar of 0.35 and 1.76 for predicting no change", "least_change_taken_as_resolved": "0.95 eV"}, "conduction offset": {"bar": "missed, with a mean error in a change of 0.70 eV, against a bar of 0.35 and 1.42 for predicting no change", "least_change_taken_as_resolved": "0.95 eV"}}}, "warnings": ["Under this face, InGaSb₂'s ordered cell has planes with unlike shares of In and Ga, where a random alloy's are alike. So its bare levels and the values belong to this ordering and ending, and needn't be the alloy's.", "InGaSb₂ is a small ordered cell, which stands for a crystal whose mixed atoms are usually disordered. Its gap and band edges may differ from a random one's by a few tenths of an eV.", "Nothing tests how far the two crystals would react in time, or whether this interface could be grown. Other faces, endings or oxygen contents can give very different values."], "caution": "Some of these results are doubtful; see the notes after them.", "substrate": {"formula": "AgCu2PS4", "space_group": "Pmn2_1", "lattice_lengths_A": [7.581, 6.244, 6.148], "face": "(010)", "cells_in_the_ending": 1, "outer_planes_before_relaxing": "Cu₂S₂, PS at 0.8 Å, AgS at 1.2 Å, AgS at 3.0 Å", "on_the_relaxed_bare_face": "each element's outermost atom lies at a depth of 0.0 Å for S, 0.8 Å for Cu, 0.9 Å for P and 1.2 Å for Ag", "hse06_gap_eV": 2.49, "r2scan_rvv10_gap_without_spin_orbit_coupling_eV": 1.58, "spin_orbit_coupling_included": true, "bare_ionisation_energy_eV": 5.96, "bare_electron_affinity_eV": 3.46}, "film": {"formula": "InGaSb2", "space_group": "P-4m2", "lattice_lengths_A": [4.445, 4.445, 6.388], "face": "(100)", "cells_in_the_ending": 1, "outer_planes_before_relaxing": "InSb, GaSb at 2.2 Å", "on_the_relaxed_bare_face": "each element's outermost atom lies at a depth of 0.0 Å for Sb, 0.7 Å for In and 2.4 Å for Ga", "note": "The lattice lengths are the unstrained crystal's, and the bare levels the strained film's.", "hse06_gap_eV": 0.11, "r2scan_rvv10_gap_without_spin_orbit_coupling_eV": 0.06, "spin_orbit_coupling_included": true, "bare_ionisation_energy_eV": 4.4, "bare_electron_affinity_eV": 4.29}, "fit": "5 cells of InGaSb₂(100) on 3 of AgCu₂PS₄(010), with [001] along [001], in 139.8 Å² and 244 atoms; the film is strained by +2.3% and −3.8% in the plane and +1.2% along its normal", "values": {"valence_offset_eV": 1.34, "conduction_offset_eV": -1.05, "work_of_separation_J_per_m2": 0.51, "shortest_distance_across_A": 2.58, "interface_dipole_eV": -0.22, "alignment": "straddling (type I), with the lower conduction edge in InGaSb₂ and the higher valence edge in InGaSb₂"}, "standard_errors": {}, "definitions": {"valence_offset_eV": "The film's valence edge less the substrate's.", "conduction_offset_eV": "The film's conduction edge less the substrate's.", "work_of_separation_J_per_m2": "The energy to part the interface into two relaxed slabs, with the film still strained.", "shortest_distance_across_A": "The shortest distance between an atom of the substrate and one of the film.", "interface_dipole_eV": "How far joining raises the film's levels against the substrate's, from where a common vacuum level puts them."}, "search": ["the learned potential PET-MAD, with D3's dispersion, relaxed 32 placings of 2 pairs of endings, and has a work of separation of 0.51 J/m² for this one", "AgCu₂PS₄ ends, before relaxing and in one cell of its face, in Cu₂S₂, PS at 0.8 Å, AgS at 1.2 Å, AgS at 3.0 Å", "InGaSb₂ ends, before relaxing and in one cell of its face, in InSb, GaSb at 2.2 Å", "InGaSb₂'s indices are on its ordered cell's axes, and its (100) is the (110) face of its parent zincblende"], "other_endings": ["in the same DFT with InGaSb₂ ending in GaSb, InSb at 2.2 Å, which ranks 0.08 J/m² behind: valence offset +0.97 eV, conduction offset −1.41 eV, dipole −0.41 eV and work of separation 0.42 J/m², with a bare ionisation energy of 4.57 eV for InGaSb₂ and Sb–Cu nearest across (its joined cell's furthest atom, of Ga, moved 0.70 Å)"], "bonding": "shortest distance across 2.58 Å (Sb–Cu, the film's atom first); contacts within 1.17 times their covalent radii and 0.7 Å of both atoms' shortest: Sb–Cu 2.9 per nm² at 2.58–2.60 Å, In–S 2.9 per nm² at 2.80–2.87 Å", "structure": {"cell_A": [[6.148, 0.0, 0.0], [0.0, 22.744, 0.0], [0.0, 0.0, 53.76]], "symbols": "S S Cu Cu S P Ag S S Ag P S Cu Cu S S S S Cu Cu S P Ag S S Ag P S Cu Cu S S S S Cu Cu S P Ag S S Ag P S Cu Cu S S S S Cu Cu S P Ag S S Ag P S Cu Cu S S S S Cu Cu S P Ag S S Ag P S Cu Cu S S S S Cu Cu S P Ag S S Ag P S Cu Cu S S S S Cu Cu S P Ag S S Ag P S Cu Cu S S S S Cu Cu S P Ag S S Ag P S Cu Cu S S S S Cu Cu S P Ag S S Ag P S Cu Cu S S Ga Sb In Sb Ga Sb In Sb Ga Sb In Sb Ga Sb In Sb Ga Sb In Sb Ga Sb In Sb Ga Sb In Sb Ga Sb In Sb Ga Sb In Sb Ga Sb In Sb Ga Sb In Sb Ga Sb In Sb Ga Sb In Sb Ga Sb In Sb Ga Sb In Sb Ga Sb In Sb Ga Sb In Sb Ga Sb In Sb Ga Sb In Sb Ga Sb In Sb Ga Sb In Sb Ga Sb In Sb Ga Sb In Sb Ga Sb In Sb Ga Sb In Sb", "substrate_atoms": 144, "positions_from_the_learned_potential_A": [[5.33, 2.13, 7.07], [5.33, 5.48, 7.08], [3.26, 1.99, 7.87], [3.26, 5.6, 7.88], [2.01, 3.8, 7.58], [6.1, 3.8, 7.98], [6.08, 0.01, 8.31], [2.46, 0.01, 8.5], [5.62, 3.79, 10.04], [3.07, 3.79, 10.05], [3.05, 0.0, 10.49], [5.11, 22.74, 10.69], [0.01, 1.93, 11.21], [0.01, 5.64, 11.22], [2.28, 1.7, 11.39], [2.28, 5.89, 11.39], [5.36, 2.12, 13.38], [5.36, 5.47, 13.38], [3.1, 1.88, 13.52], [3.1, 5.71, 13.52], [2.03, 3.79, 14.12], [6.12, 3.79, 14.32], [0.01, 0.0, 14.57], [2.51, 0.0, 14.67], [5.58, 3.79, 16.33], [3.09, 3.79, 16.43], [3.05, 0.0, 16.67], [5.11, 0.0, 16.88], [0.03, 1.92, 17.47], [0.03, 5.67, 17.47], [2.29, 1.68, 17.62], [2.29, 5.91, 17.62], [5.37, 2.14, 19.62], [5.34, 5.44, 19.59], [3.11, 1.92, 19.75], [3.08, 5.72, 19.75], [2.07, 3.81, 20.44], [6.15, 3.8, 20.57], [0.06, 22.73, 20.68], [2.54, 0.04, 20.88], [5.63, 3.82, 22.6], [3.13, 3.6, 22.75], [3.08, 22.68, 22.88], [5.16, 0.08, 22.99], [0.05, 1.96, 23.81], [0.18, 5.77, 23.55], [2.28, 1.54, 23.98], [2.39, 5.86, 23.89], [5.33, 9.71, 7.07], [5.33, 13.06, 7.08], [3.26, 9.57, 7.87], [3.26, 13.18, 7.88], [2.01, 11.38, 7.58], [6.1, 11.38, 7.98], [6.08, 7.6, 8.31], [2.46, 7.59, 8.5], [5.62, 11.37, 10.04], [3.07, 11.38, 10.05], [3.05, 7.58, 10.49], [5.11, 7.58, 10.69], [0.01, 9.52, 11.21], [0.01, 13.23, 11.22], [2.28, 9.28, 11.39], [2.28, 13.47, 11.39], [5.36, 9.7, 13.38], [5.36, 13.05, 13.38], [3.1, 9.46, 13.52], [3.1, 13.29, 13.52], [2.03, 11.37, 14.12], [6.12, 11.37, 14.32], [0.01, 7.58, 14.57], [2.51, 7.58, 14.67], [5.58, 11.37, 16.33], [3.09, 11.37, 16.43], [3.05, 7.58, 16.67], [5.11, 7.58, 16.88], [0.03, 9.5, 17.47], [0.03, 13.25, 17.47], [2.29, 9.26, 17.62], [2.29, 13.49, 17.62], [5.33, 9.73, 19.58], [5.37, 13.03, 19.62], [3.08, 9.45, 19.75], [3.11, 13.24, 19.74], [2.07, 11.35, 20.45], [6.14, 11.37, 20.57], [0.08, 7.59, 20.52], [2.51, 7.58, 20.93], [5.62, 11.34, 22.6], [3.12, 11.54, 22.78], [3.12, 7.57, 22.91], [5.18, 7.57, 22.85], [0.18, 9.38, 23.49], [0.05, 13.19, 23.81], [2.38, 9.28, 23.9], [2.28, 13.61, 23.98], [5.33, 17.29, 7.07], [5.33, 20.64, 7.08], [3.26, 17.15, 7.87], [3.26, 20.76, 7.88], [2.01, 18.96, 7.58], [6.1, 18.96, 7.98], [6.08, 15.18, 8.31], [2.46, 15.17, 8.5], [5.62, 18.95, 10.04], [3.07, 18.96, 10.05], [3.05, 15.17, 10.49], [5.11, 15.16, 10.69], [0.01, 17.1, 11.21], [0.01, 20.81, 11.22], [2.28, 16.86, 11.39], [2.28, 21.05, 11.39], [5.36, 17.28, 13.38], [5.36, 20.63, 13.38], [3.1, 17.04, 13.52], [3.1, 20.87, 13.52], [2.03, 18.95, 14.12], [6.12, 18.95, 14.32], [0.01, 15.16, 14.57], [2.51, 15.16, 14.67], [5.58, 18.95, 16.33], [3.09, 18.95, 16.43], [3.05, 15.16, 16.67], [5.11, 15.16, 16.88], [0.03, 17.08, 17.47], [0.03, 20.83, 17.47], [2.29, 16.84, 17.62], [2.29, 21.07, 17.62], [5.35, 17.3, 19.63], [5.35, 20.6, 19.63], [3.09, 17.02, 19.76], [3.09, 20.88, 19.76], [2.06, 18.95, 20.34], [0.0, 18.95, 20.6], [0.07, 15.18, 20.69], [2.54, 15.12, 20.88], [5.68, 18.95, 22.64], [3.19, 18.95, 22.62], [3.08, 15.22, 22.88], [5.16, 15.07, 23.0], [0.09, 16.97, 23.66], [0.09, 20.93, 23.66], [2.35, 16.88, 23.81], [2.35, 21.02, 23.81], [0.94, 12.11, 45.84], [2.09, 9.84, 46.69], [3.5, 9.84, 44.21], [5.16, 12.11, 44.05], [0.5, 12.11, 41.86], [1.92, 9.84, 41.86], [3.58, 9.84, 39.61], [5.21, 12.11, 39.61], [0.5, 12.11, 37.36], [1.92, 9.84, 37.36], [3.58, 9.84, 35.11], [5.21, 12.11, 35.11], [0.5, 12.11, 32.86], [1.92, 9.84, 32.86], [3.58, 9.86, 30.6], [5.22, 12.11, 30.61], [0.47, 12.1, 28.32], [1.94, 9.84, 28.34], [3.83, 9.67, 26.25], [5.34, 12.06, 26.02], [0.94, 16.66, 45.84], [2.09, 14.38, 46.69], [3.5, 14.39, 44.21], [5.16, 16.66, 44.05], [0.5, 16.66, 41.86], [1.92, 14.39, 41.86], [3.58, 14.39, 39.61], [5.21, 16.66, 39.61], [0.5, 16.66, 37.36], [1.92, 14.39, 37.36], [3.58, 14.39, 35.11], [5.21, 16.66, 35.11], [0.5, 16.66, 32.86], [1.92, 14.39, 32.86], [3.55, 14.37, 30.58], [5.17, 16.65, 30.64], [0.39, 16.62, 28.35], [1.86, 14.38, 28.34], [3.7, 14.3, 26.25], [5.23, 16.67, 26.07], [0.94, 21.21, 45.84], [2.09, 18.93, 46.69], [3.5, 18.93, 44.21], [5.16, 21.21, 44.05], [0.5, 21.21, 41.86], [1.92, 18.94, 41.86], [3.58, 18.93, 39.61], [5.21, 21.21, 39.61], [0.5, 21.21, 37.36], [1.92, 18.94, 37.36], [3.58, 18.93, 35.11], [5.21, 21.21, 35.11], [0.5, 21.21, 32.86], [1.92, 18.94, 32.86], [3.56, 18.94, 30.6], [5.17, 21.23, 30.64], [0.39, 21.27, 28.35], [1.74, 18.95, 28.44], [3.8, 18.95, 26.63], [5.23, 21.22, 26.07], [0.94, 3.01, 45.84], [2.09, 0.74, 46.69], [3.5, 0.74, 44.21], [5.16, 3.01, 44.05], [0.5, 3.02, 41.86], [1.92, 0.74, 41.86], [3.58, 0.74, 39.61], [5.21, 3.02, 39.61], [0.5, 3.02, 37.36], [1.92, 0.74, 37.36], [3.58, 0.74, 35.11], [5.21, 3.02, 35.11], [0.5, 3.02, 32.86], [1.92, 0.74, 32.86], [3.54, 0.77, 30.58], [5.22, 3.02, 30.61], [0.47, 3.05, 28.32], [1.86, 0.77, 28.34], [3.7, 0.85, 26.25], [5.34, 3.1, 26.02], [0.94, 7.56, 45.84], [2.09, 5.29, 46.69], [3.5, 5.29, 44.21], [5.16, 7.56, 44.05], [0.5, 7.56, 41.86], [1.92, 5.29, 41.86], [3.58, 5.29, 39.61], [5.21, 7.56, 39.61], [0.5, 7.56, 37.36], [1.92, 5.29, 37.36], [3.58, 5.29, 35.11], [5.21, 7.56, 35.11], [0.5, 7.56, 32.86], [1.92, 5.29, 32.86], [3.58, 5.28, 30.6], [5.19, 7.57, 30.67], [0.5, 7.57, 28.47], [1.94, 5.31, 28.34], [3.82, 5.48, 26.25], [5.65, 7.57, 26.06]], "relaxed_positions_A": [[5.33, 2.13, 7.07], [5.33, 5.48, 7.08], [3.26, 1.99, 7.87], [3.26, 5.6, 7.88], [2.01, 3.8, 7.58], [6.1, 3.8, 7.98], [6.08, 0.01, 8.31], [2.46, 0.01, 8.5], [5.62, 3.79, 10.04], [3.07, 3.79, 10.05], [3.05, 0.0, 10.49], [5.11, 22.74, 10.69], [0.01, 1.93, 11.21], [0.01, 5.64, 11.22], [2.28, 1.7, 11.39], [2.28, 5.89, 11.39], [5.36, 2.12, 13.38], [5.36, 5.47, 13.38], [3.1, 1.88, 13.52], [3.1, 5.71, 13.52], [2.03, 3.79, 14.12], [6.12, 3.79, 14.32], [0.01, 0.0, 14.57], [2.51, 0.0, 14.67], [5.58, 3.79, 16.33], [3.09, 3.79, 16.43], [3.05, 0.0, 16.67], [5.11, 0.0, 16.88], [0.03, 1.92, 17.47], [0.03, 5.67, 17.47], [2.29, 1.68, 17.62], [2.29, 5.91, 17.62], [5.39, 2.12, 19.62], [5.36, 5.45, 19.59], [3.13, 1.93, 19.75], [3.1, 5.71, 19.75], [2.07, 3.81, 20.42], [6.14, 3.8, 20.57], [0.07, 22.7, 20.74], [2.54, 0.04, 20.88], [5.62, 3.78, 22.59], [3.11, 3.59, 22.75], [3.08, 22.68, 22.89], [5.15, 0.12, 23.02], [0.09, 1.96, 23.9], [0.19, 5.75, 23.44], [2.3, 1.55, 24.01], [2.39, 5.87, 23.87], [5.33, 9.71, 7.07], [5.33, 13.06, 7.08], [3.26, 9.57, 7.87], [3.26, 13.18, 7.88], [2.01, 11.38, 7.58], [6.1, 11.38, 7.98], [6.08, 7.6, 8.31], [2.46, 7.59, 8.5], [5.62, 11.37, 10.04], [3.07, 11.38, 10.05], [3.05, 7.58, 10.49], [5.11, 7.58, 10.69], [0.01, 9.52, 11.21], [0.01, 13.23, 11.22], [2.28, 9.28, 11.39], [2.28, 13.47, 11.39], [5.36, 9.7, 13.38], [5.36, 13.05, 13.38], [3.1, 9.46, 13.52], [3.1, 13.29, 13.52], [2.03, 11.37, 14.12], [6.12, 11.37, 14.32], [0.01, 7.58, 14.57], [2.51, 7.58, 14.67], [5.58, 11.37, 16.33], [3.09, 11.37, 16.43], [3.05, 7.58, 16.67], [5.11, 7.58, 16.88], [0.03, 9.5, 17.47], [0.03, 13.25, 17.47], [2.29, 9.26, 17.62], [2.29, 13.49, 17.62], [5.35, 9.71, 19.59], [5.39, 13.05, 19.62], [3.1, 9.46, 19.75], [3.13, 13.24, 19.75], [2.07, 11.35, 20.42], [6.14, 11.37, 20.56], [0.06, 7.59, 20.62], [2.51, 7.58, 20.91], [5.62, 11.39, 22.58], [3.11, 11.56, 22.75], [3.1, 7.58, 22.9], [5.16, 7.58, 22.93], [0.2, 9.41, 23.4], [0.09, 13.19, 23.91], [2.38, 9.29, 23.87], [2.3, 13.61, 24.01], [5.33, 17.29, 7.07], [5.33, 20.64, 7.08], [3.26, 17.15, 7.87], [3.26, 20.76, 7.88], [2.01, 18.96, 7.58], [6.1, 18.96, 7.98], [6.08, 15.18, 8.31], [2.46, 15.17, 8.5], [5.62, 18.95, 10.04], [3.07, 18.96, 10.05], [3.05, 15.17, 10.49], [5.11, 15.16, 10.69], [0.01, 17.1, 11.21], [0.01, 20.81, 11.22], [2.28, 16.86, 11.39], [2.28, 21.05, 11.39], [5.36, 17.28, 13.38], [5.36, 20.63, 13.38], [3.1, 17.04, 13.52], [3.1, 20.87, 13.52], [2.03, 18.95, 14.12], [6.12, 18.95, 14.32], [0.01, 15.16, 14.57], [2.51, 15.16, 14.67], [5.58, 18.95, 16.33], [3.09, 18.95, 16.43], [3.05, 15.16, 16.67], [5.11, 15.16, 16.88], [0.03, 17.08, 17.47], [0.03, 20.83, 17.47], [2.29, 16.84, 17.62], [2.29, 21.07, 17.62], [5.36, 17.29, 19.63], [5.36, 20.61, 19.63], [3.1, 17.03, 19.77], [3.1, 20.88, 19.77], [2.05, 18.95, 20.34], [-0.01, 18.95, 20.62], [0.07, 15.21, 20.75], [2.54, 15.12, 20.88], [5.67, 18.95, 22.65], [3.17, 18.95, 22.63], [3.08, 15.22, 22.89], [5.15, 15.04, 23.02], [0.07, 16.95, 23.69], [0.07, 20.95, 23.69], [2.33, 16.88, 23.81], [2.33, 21.02, 23.81], [0.91, 12.12, 45.89], [2.06, 9.84, 46.73], [3.47, 9.84, 44.26], [5.13, 12.12, 44.09], [0.47, 12.12, 41.9], [1.89, 9.85, 41.9], [3.55, 9.84, 39.66], [5.18, 12.12, 39.65], [0.47, 12.12, 37.4], [1.89, 9.85, 37.41], [3.55, 9.84, 35.16], [5.18, 12.12, 35.16], [0.47, 12.12, 32.91], [1.89, 9.85, 32.91], [3.56, 9.87, 30.65], [5.21, 12.12, 30.64], [0.47, 12.08, 28.36], [1.93, 9.83, 28.37], [3.84, 9.68, 26.3], [5.31, 12.1, 26.06], [0.91, 16.67, 45.89], [2.06, 14.39, 46.73], [3.47, 14.39, 44.26], [5.13, 16.67, 44.09], [0.47, 16.67, 41.9], [1.89, 14.39, 41.9], [3.55, 14.39, 39.66], [5.18, 16.67, 39.65], [0.47, 16.67, 37.4], [1.89, 14.39, 37.41], [3.55, 14.39, 35.16], [5.18, 16.67, 35.16], [0.47, 16.67, 32.91], [1.89, 14.39, 32.91], [3.52, 14.36, 30.63], [5.14, 16.65, 30.69], [0.37, 16.63, 28.42], [1.83, 14.39, 28.39], [3.69, 14.36, 26.32], [5.27, 16.7, 26.1], [0.91, 21.22, 45.89], [2.06, 18.94, 46.73], [3.47, 18.94, 44.26], [5.13, 21.22, 44.09], [0.47, 21.22, 41.9], [1.89, 18.94, 41.9], [3.55, 18.94, 39.66], [5.18, 21.22, 39.65], [0.47, 21.22, 37.4], [1.89, 18.94, 37.41], [3.55, 18.94, 35.16], [5.18, 21.22, 35.16], [0.47, 21.22, 32.91], [1.89, 18.94, 32.91], [3.53, 18.94, 30.64], [5.14, 21.24, 30.69], [0.37, 21.25, 28.42], [1.73, 18.94, 28.48], [3.77, 18.94, 26.66], [5.26, 21.19, 26.1], [0.91, 3.02, 45.89], [2.06, 0.75, 46.73], [3.47, 0.75, 44.26], [5.13, 3.02, 44.09], [0.47, 3.02, 41.9], [1.89, 0.75, 41.9], [3.55, 0.75, 39.66], [5.18, 3.02, 39.65], [0.47, 3.02, 37.4], [1.89, 0.75, 37.41], [3.55, 0.75, 35.16], [5.18, 3.02, 35.16], [0.47, 3.02, 32.91], [1.89, 0.75, 32.91], [3.52, 0.78, 30.63], [5.21, 3.02, 30.64], [0.46, 3.06, 28.37], [1.83, 0.76, 28.39], [3.69, 0.78, 26.32], [5.31, 3.05, 26.06], [0.91, 7.57, 45.89], [2.06, 5.29, 46.73], [3.47, 5.3, 44.26], [5.13, 7.57, 44.09], [0.47, 7.57, 41.9], [1.89, 5.3, 41.9], [3.55, 5.3, 39.66], [5.18, 7.57, 39.65], [0.47, 7.57, 37.4], [1.89, 5.3, 37.41], [3.55, 5.3, 35.16], [5.18, 7.57, 35.16], [0.47, 7.57, 32.91], [1.89, 5.3, 32.91], [3.56, 5.27, 30.65], [5.16, 7.57, 30.73], [0.47, 7.57, 28.55], [1.93, 5.31, 28.38], [3.83, 5.45, 26.31], [5.65, 7.56, 26.13]], "largest_force_eV_per_A": 0.042}, "notes_on_the_results": {"warnings": ["r²SCAN inverts InGaSb₂'s bands, at least with spin–orbit coupling, so its shifts are those of its p and s levels at Γ, which were told apart once beforehand. Its edges are less sure for that."]}, "run_times": ["structure search with the learned potential PET-MAD and D3 (244 atoms): 384 s on 16 vCPUs (AMD EPYC).", "r²SCAN+rVV10 potentials and edges of a bulk crystal in our DFT code, 2 runs (4 to 16 atoms): 4 to 9 s each on 16 vCPUs (AMD EPYC).", "HSE06 band edges of a bulk crystal in our DFT code, 2 runs (4 to 16 atoms): 6 to 15 s each on 16 vCPUs (AMD EPYC).", "r²SCAN+rVV10 relaxation of a slab in our DFT code, 2 runs (244 atoms): 792 to 1,600 s each on 60 vCPUs (AMD EPYC).", "r²SCAN+rVV10 single point of a slab in our DFT code, 2 runs (244 atoms): 327 to 475 s each on 60 vCPUs (AMD EPYC).", "r²SCAN+rVV10 relaxation of a slab in our DFT code, 3 runs (100 to 144 atoms): 291 to 425 s each on 16 vCPUs (AMD EPYC, Intel Xeon).", "r²SCAN+rVV10 single point of a slab in our DFT code, 3 runs (100 to 144 atoms): 126 to 180 s each on 16 vCPUs (AMD EPYC, Intel Xeon)."]}